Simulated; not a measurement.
{"material": "F-43m AlP(111)A on P-3m1 HfSe₂(0001)", "family": "junctions of semiconductors and insulators", "design": {"substrate": "HfSe2", "film": "AlP", "fit": 1}, "method": "One abrupt interface between two stoichiometric slabs in vacuum, at 0 K, with the film strained to the substrate. Indices are on the axes of each space group's standard setting. Each crystal was relaxed beforehand in r²SCAN+rVV10 in VASP. The learned potential PET-MAD ranked its faces and endings, and with D3 chose the arrangement, and but for magnetic metals and some other magnets set the film's thinning and inner displacements and each slab's far face, which DFT holds as they are. r²SCAN+rVV10 in our DFT code (PAW, 480 eV, dipole correction) relaxed up to 6 Å on each side of the interface, and the same atoms of each slab alone, for up to three pairs of endings. The values are those of the pair with the highest work of separation less the cost of its two cuts, which is the potential's less what the bare slabs gain in DFT. Band edges are those of the unstrained bulk crystals in HSE06, plus any spin–orbit shift from r²SCAN in VASP, lined up by the atoms' potentials in each slab's middle, and followed to the interface along any field there.", "check_against_measurements": {"summary": "The valence offsets were compared with published measurements on 103 pairs, whatever face was measured, and the conduction offsets on 40, many of them derived from measured gaps. They were 0.91 and 0.93 eV off (root mean square). Half of the valence offsets were within 0.38 eV, but 19 missed by over 1 eV, and the worst by 3.9 eV. Sorted afterwards, those with a face that is said to be made neutral by a partly filled plane, or with a warning of a field, did no better than predicting no change, and those with a gap of over 6 eV were about 1.2 eV off. The work and the dipole are unchecked. About a fifth of the library was added after this comparison: most of its magnets, ordered alloys and semimetals, every crystal of over 24 atoms, and those with Pr, Nd or a noble gas.", "properties": {"valence offset": {"bar": "missed, with a mean error in a change of 0.92 eV, against a bar of 0.35 and 1.76 for predicting no change", "least_change_taken_as_resolved": "0.95 eV"}, "conduction offset": {"bar": "missed, with a mean error in a change of 0.70 eV, against a bar of 0.35 and 1.42 for predicting no change", "least_change_taken_as_resolved": "0.95 eV"}}}, "known_limit": "Our DFT code often warns that a k-mesh, which is shifted off Γ, lacks the crystal's symmetry. For 107 bulk crystals with that warning, the HSE06 gaps were within 0.1 eV of VASP's. Its effect on the slabs is untested.", "warnings": ["Nothing tests how far the two crystals would react in time, or whether this interface could be grown. Other faces, endings or oxygen contents can give very different values."], "caution": "Some of these results are doubtful; see the notes after them.", "substrate": {"formula": "HfSe2", "space_group": "P-3m1", "lattice_lengths_A": [3.755, 3.755, 6.19], "face": "(0001)", "cells_in_the_ending": 1, "outer_planes_before_relaxing": "Se, Hf at 1.6 Å", "on_the_relaxed_bare_face": "each element's outermost atom lies at a depth of 0.0 Å for Se and 1.6 Å for Hf", "hse06_gap_eV": 1.0, "r2scan_rvv10_gap_without_spin_orbit_coupling_eV": 0.78, "spin_orbit_coupling_included": true, "bare_ionisation_energy_eV": 5.86, "bare_electron_affinity_eV": 4.86}, "film": {"formula": "AlP", "space_group": "F-43m", "lattice_lengths_A": [5.464, 5.464, 5.464], "face": "(111)A", "cells_in_the_ending": 4, "outer_planes_before_relaxing": "Al₃, P₄ at 0.8 Å", "on_the_relaxed_bare_face": "each element's outermost atom lies at a depth of 0.0 Å for Al and 0.1 Å for P", "note": "The lattice lengths are the unstrained crystal's, and the bare levels the strained film's.", "hse06_gap_eV": 2.27, "r2scan_rvv10_gap_without_spin_orbit_coupling_eV": 1.86, "spin_orbit_coupling_included": false, "bare_ionisation_energy_eV": 5.15, "bare_electron_affinity_eV": 2.88}, "fit": "4 cells of AlP(111)A on 4 of HfSe₂(0001), with [10-1] along [11-20], in 48.8 Å² and 104 atoms; the film is strained by −2.8% and −2.8% in the plane and +1.5% along its normal", "values": {"valence_offset_eV": 0.26, "conduction_offset_eV": 1.53, "work_of_separation_J_per_m2": 0.6, "shortest_distance_across_A": 2.61, "interface_dipole_eV": -0.46, "alignment": "staggered (type II), with the lower conduction edge in HfSe₂ and the higher valence edge in AlP"}, "standard_errors": {}, "definitions": {"valence_offset_eV": "The film's valence edge less the substrate's.", "conduction_offset_eV": "The film's conduction edge less the substrate's.", "work_of_separation_J_per_m2": "The energy to part the interface into two relaxed slabs, with the film still strained.", "shortest_distance_across_A": "The shortest distance between an atom of the substrate and one of the film.", "interface_dipole_eV": "How far joining raises the film's levels against the substrate's, from where a common vacuum level puts them."}, "search": ["the learned potential PET-MAD, with D3's dispersion, relaxed 32 placings of 2 pairs of endings, and has a work of separation of 0.73 J/m² for this one", "HfSe₂ ends, before relaxing and in one cell of its face, in Se, Hf at 1.6 Å", "AlP(111)A is made neutral by a partly filled outer plane, and ends, before relaxing and in 4 cells of its face, in Al₃, P₄ at 0.8 Å"], "other_endings": ["in the same DFT with AlP ending in P, Al₄ at 2.4 Å, which ranks 0.46 J/m² behind: valence offset −0.24 eV, conduction offset +1.03 eV, dipole +0.34 eV and work of separation 0.33 J/m², with a bare ionisation energy of 6.44 eV for AlP and P–Hf nearest across (its joined cell's furthest atom, of P, moved 2.36 Å; less sure, for states deep in a bare slab's gap, a rearranged joined cell and a rearranged bare slab)"], "bonding": "shortest distance across 2.61 Å (Al–Se, the film's atom first); contacts within 1.17 times their covalent radii and 0.7 Å of both atoms' shortest: Al–Se 6.1 per nm² at 2.61–2.62 Å", "structure": {"cell_A": [[7.51, 0.0, 0.0], [-3.755, 6.503, 0.0], [0.0, 0.0, 60.48]], "symbols": "Se Hf Se Se Hf Se Se Hf Se Se Hf Se Se Hf Se Se Hf Se Se Hf Se Se Hf Se Se Hf Se Se Hf Se Se Hf Se Se Hf Se Se Hf Se Se Hf Se Se Hf Se Se Hf Se Al P P P P Al Al Al Al P P P P Al Al Al Al P P P P Al Al Al Al P P P P Al Al Al Al P P P P Al Al Al Al P P P P Al Al Al Al P P P P Al Al Al", "substrate_atoms": 48, "positions_from_the_learned_potential_A": [[1.87, 1.08, 7.8], [3.75, 6.5, 9.35], [-0.0, 2.17, 10.9], [1.88, 1.08, 14.01], [0.0, 0.0, 15.56], [-0.0, 2.17, 17.12], [1.88, 1.08, 20.2], [0.0, 0.0, 21.75], [-0.0, 2.17, 23.31], [1.87, 1.08, 26.35], [-3.72, 6.47, 27.9], [0.0, 2.16, 29.48], [-0.0, 4.33, 7.8], [5.63, 3.25, 9.35], [-1.88, 5.42, 10.9], [-0.0, 4.34, 14.01], [-1.88, 3.25, 15.56], [-1.88, 5.42, 17.12], [-0.0, 4.34, 20.2], [-1.88, 3.25, 21.75], [-1.88, 5.42, 23.31], [0.0, 4.32, 26.35], [-1.88, 3.29, 27.9], [-1.88, 5.41, 29.48], [5.63, 1.08, 7.8], [-0.0, 6.5, 9.35], [3.75, 2.17, 10.9], [5.63, 1.08, 14.01], [3.75, 0.0, 15.56], [3.75, 2.17, 17.12], [5.63, 1.08, 20.2], [3.75, 0.0, 21.75], [3.75, 2.17, 23.31], [5.63, 1.08, 26.41], [-0.04, 6.47, 27.9], [3.75, 2.16, 29.48], [3.75, 4.33, 7.8], [1.87, 3.25, 9.35], [1.88, 5.42, 10.9], [3.75, 4.34, 14.01], [1.88, 3.25, 15.56], [1.88, 5.42, 17.12], [3.75, 4.34, 20.2], [1.88, 3.25, 21.75], [1.88, 5.42, 23.31], [3.75, 4.32, 26.35], [1.87, 3.24, 27.88], [1.87, 5.4, 29.48], [3.73, 6.49, 52.68], [5.69, 1.03, 51.76], [-0.02, 4.32, 51.95], [1.78, 1.02, 51.76], [3.74, 4.41, 51.76], [-1.76, 5.32, 50.84], [3.73, 2.15, 51.16], [1.72, 5.32, 50.84], [-0.02, 2.31, 50.84], [-0.01, 2.16, 48.51], [1.86, 5.4, 48.51], [3.74, 2.15, 48.7], [-1.88, 5.4, 48.51], [-0.01, 6.49, 47.72], [5.62, 3.24, 47.72], [3.74, 6.49, 47.72], [1.87, 3.24, 47.72], [1.87, 3.24, 45.36], [3.74, 6.49, 45.36], [5.62, 3.24, 45.36], [-0.01, 6.49, 45.36], [5.62, 1.07, 44.52], [-0.01, 4.32, 44.52], [1.87, 1.07, 44.52], [3.74, 4.32, 44.52], [3.74, 4.32, 42.16], [1.87, 1.07, 42.16], [-0.01, 4.32, 42.16], [5.62, 1.07, 42.16], [-0.01, 2.15, 41.32], [1.87, 5.4, 41.32], [3.74, 2.15, 41.32], [-1.89, 5.4, 41.32], [-1.89, 5.4, 38.96], [3.74, 2.15, 38.96], [1.87, 5.4, 38.96], [-0.01, 2.15, 38.96], [1.87, 3.24, 38.12], [3.74, 6.49, 38.12], [5.62, 3.24, 38.12], [-0.01, 6.49, 38.12], [-0.02, 6.49, 35.78], [5.62, 3.25, 35.78], [3.75, 6.48, 35.78], [1.87, 3.24, 35.77], [3.74, 4.32, 34.89], [1.87, 1.07, 34.89], [-0.01, 4.32, 34.89], [5.62, 1.07, 34.99], [5.62, 1.08, 32.61], [-0.21, 4.44, 32.56], [1.86, 0.86, 32.56], [3.93, 4.44, 32.55], [3.65, 2.21, 32.1], [1.86, 5.31, 32.1], [0.08, 2.22, 32.11]], "relaxed_positions_A": [[1.87, 1.08, 7.8], [3.75, 6.5, 9.35], [-0.0, 2.17, 10.9], [1.88, 1.08, 14.01], [0.0, 0.0, 15.56], [0.0, 2.17, 17.12], [1.88, 1.08, 20.2], [0.0, 0.0, 21.75], [0.0, 2.17, 23.31], [1.88, 1.09, 26.35], [-3.72, 6.48, 27.9], [-0.0, 2.16, 29.49], [-0.0, 4.33, 7.8], [5.63, 3.25, 9.35], [-1.88, 5.42, 10.9], [0.0, 4.34, 14.01], [-1.88, 3.25, 15.56], [-1.88, 5.42, 17.12], [0.0, 4.34, 20.2], [-1.88, 3.25, 21.75], [-1.88, 5.42, 23.31], [0.01, 4.32, 26.35], [-1.88, 3.29, 27.9], [-1.88, 5.41, 29.48], [5.63, 1.08, 7.8], [-0.0, 6.5, 9.35], [3.75, 2.17, 10.9], [5.63, 1.08, 14.01], [3.75, 0.0, 15.56], [3.75, 2.17, 17.12], [5.63, 1.08, 20.2], [3.75, 0.0, 21.75], [3.75, 2.17, 23.31], [5.63, 1.08, 26.4], [-0.04, 6.48, 27.9], [3.75, 2.16, 29.49], [3.75, 4.33, 7.8], [1.87, 3.25, 9.35], [1.88, 5.42, 10.9], [3.75, 4.34, 14.01], [1.88, 3.25, 15.56], [1.88, 5.42, 17.12], [3.75, 4.34, 20.2], [1.88, 3.25, 21.75], [1.88, 5.42, 23.31], [3.74, 4.32, 26.35], [1.87, 3.25, 27.89], [1.87, 5.41, 29.49], [3.73, 6.49, 52.73], [5.69, 1.03, 51.8], [-0.02, 4.32, 51.99], [1.78, 1.03, 51.81], [3.73, 4.41, 51.8], [-1.76, 5.33, 50.89], [3.73, 2.16, 51.2], [1.72, 5.33, 50.89], [-0.02, 2.32, 50.89], [-0.01, 2.16, 48.55], [1.86, 5.41, 48.55], [3.74, 2.16, 48.75], [-1.88, 5.41, 48.55], [-0.01, 6.49, 47.77], [5.62, 3.24, 47.77], [3.74, 6.49, 47.77], [1.87, 3.24, 47.77], [1.87, 3.24, 45.41], [3.74, 6.49, 45.41], [5.62, 3.24, 45.41], [-0.01, 6.49, 45.41], [5.62, 1.07, 44.57], [-0.01, 4.33, 44.57], [1.87, 1.07, 44.57], [3.74, 4.33, 44.57], [3.74, 4.33, 42.21], [1.87, 1.07, 42.21], [-0.01, 4.33, 42.21], [5.62, 1.07, 42.21], [-0.01, 2.16, 41.37], [1.87, 5.41, 41.37], [3.74, 2.16, 41.37], [-1.89, 5.41, 41.37], [-1.89, 5.41, 39.01], [3.74, 2.16, 39.01], [1.87, 5.41, 39.01], [-0.01, 2.16, 39.01], [1.87, 3.24, 38.17], [3.74, 6.49, 38.17], [5.62, 3.24, 38.17], [-0.01, 6.49, 38.17], [-0.02, 6.49, 35.81], [5.62, 3.26, 35.81], [3.75, 6.49, 35.81], [1.86, 3.24, 35.79], [3.75, 4.33, 34.91], [1.87, 1.07, 34.91], [-0.02, 4.33, 34.91], [5.62, 1.08, 35.01], [5.62, 1.08, 32.62], [-0.21, 4.44, 32.56], [1.86, 0.84, 32.56], [3.95, 4.45, 32.56], [3.66, 2.21, 32.1], [1.87, 5.32, 32.1], [0.07, 2.21, 32.1]], "largest_force_eV_per_A": 0.02}, "notes_on_the_results": {"warnings": ["AlP's bare levels, and so the dipole, are those of its partly filled plane, and may be far from a real surface's. So may the line-up, where the crystals hardly bond.", "The joined cell has next to no gap in r²SCAN, so the offsets depend on how the states there are filled."]}, "run_times": ["structure search with the learned potential PET-MAD and D3 (104 atoms): 231 s on 16 vCPUs (AMD EPYC).", "r²SCAN+rVV10 potentials and edges of a bulk crystal in our DFT code, 2 runs (2 to 3 atoms): 3 to 12 s each on 16 vCPUs (AMD EPYC).", "HSE06 band edges of a bulk crystal in our DFT code, 2 runs (2 to 3 atoms): 4 to 6 s each on 16 vCPUs (AMD EPYC).", "r²SCAN+rVV10 relaxation of a slab in our DFT code, 5 runs (48 to 104 atoms): 49 to 582 s each on 16 vCPUs (AMD EPYC).", "r²SCAN+rVV10 single point of a slab in our DFT code, 5 runs (48 to 104 atoms): 19 to 204 s each on 16 vCPUs (AMD EPYC, Intel Xeon)."]}